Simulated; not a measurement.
{"title": "Diffusion of Si through HfC, as an interstitial", "series": ["Guests in HfC, between the sites", "Si in conducting carbides, between the sites"], "method": "Plane-wave PAW DFT in our DFT code, in a neutral periodic cell of the ideal crystal, of fixed size, at 0 K, with no zero-point energy or spin–orbit coupling. The learned potential PET-OMat-S 1.0 proposed starting structures, and gives none of the values. r²SCAN relaxed them with quicker settings: a 2×2×2 k-mesh, a smearing of 0.2 eV, coarser grids, larger cores for a host's late metals, and plane waves that fade out around 390 eV. r²SCAN's energies are single points at those structures, on a 5×5×5 mesh (interpolated from a coarser one) with that cutoff at 390 eV and a search for lower electronic and magnetic states, and are extrapolated from a smearing of 0.1 eV to none. PBEsol, RPBE and optB86b-vdW gave single points on the coarse mesh, with spin only where r²SCAN has moments and with those structures stretched to each one's own lattice, and take r²SCAN's correction for the mesh. HSE06 did likewise at r²SCAN's lattice, for r²SCAN's lowest form and highest saddle alone, though a hybrid on so coarse a mesh is unreliable in a conductor.", "search": "The potential found 10 forms and tried 66 paths between them. r²SCAN then made 14 relaxations, screened the saddles that could matter by single points, and made 1 climbing-image elastic band, from bent starts. No saddle's vibrations were calculated. The search lets the guest push out a host atom that stays near, but adds no other defect to the ideal crystal. This is diffusion through the perfect lattice, while in a real film grain boundaries are often much faster.", "definitions": "The migration barrier is the highest saddle of the lowest path found on which the guest can travel without end, over the defect's lowest form. The highest saddle over the guest's own element is the solution energy plus the barrier. The guest comes from diamond-cubic Si. The host's formation energy takes its carbon from diamond. A relaxation volume is by how much the defect would swell a free crystal, and directions are on the conventional cell's three axes.", "known_errors": "Interstitials' barriers in compounds haven't been checked against measurements. In tests, a final mesh 1.6 times as dense moved 9 barriers by 0.01 eV on average (0.4% of their size, and 0.03 eV at most), and 21 vacancies' formation energies by 0.03 eV on average (1.4% of their size, and 0.13 eV at most). Cells of twice the size moved 14 barriers by 0.09 eV on average (3.0% of their size, and 0.39 eV at most), and 12 vacancies' formation energies by 0.07 eV on average (2.3% of their size, and 0.29 eV at most). VASP in our DFT code's place moved 7 barriers by 0.01 eV on average (0.3% of their size, and 0.02 eV at most), and 4 vacancies' formation energies by 0.01 eV on average (0.3% of their size, and 0.02 eV at most). The search can miss a lower path or form. Of 53 routes that a test searched again, twice as hard and with other potentials, 4 ended with a saddle or a resting form over 0.1 eV lower, and 2 with one that much higher, by up to 23% of the barrier. ", "host": {"name": "HfC", "structure": "rock salt", "space_group": "Fm-3m (225)", "r²SCAN lattice constants, Å": [4.641, 4.641, 4.641], "r²SCAN bulk modulus, GPa": 245, "supercell": "128 sites, at least 13.13 Å from their images", "formation energy, eV per atom": {"r²SCAN": -1.14, "PBEsol": -1.0, "RPBE": -0.97, "optB86b-vdW": -1.05}, "r²SCAN mean Bader charges, e": {"Hf": 2.07, "C": -2.07}, "r²SCAN chemical potentials, in eV from the pure elements'": {"Hf-rich (where C vacancies cost nothing)": {"Hf": -0.84, "C": -1.44}, "C-rich": {"Hf": -2.28, "C": 0.0}}}, "values": {"migration barrier, eV": {"r²SCAN": 2.49, "PBEsol": 2.35, "RPBE": 2.3, "optB86b-vdW": 2.28, "HSE06": 2.87}, "solution energy, eV": {"r²SCAN": 5.62, "PBEsol": 5.57, "RPBE": 5.48, "optB86b-vdW": 5.73}, "highest saddle over the guest's own element, eV": {"r²SCAN": 8.11, "PBEsol": 7.92, "RPBE": 7.78, "optB86b-vdW": 8.0}, "directions": "That barrier is for travel in all three dimensions.", "agreement": "r²SCAN, PBEsol, RPBE and optB86b-vdW put the migration barrier from 2.28 to 2.49 eV, a spread of 8% of r²SCAN's value."}, "rates": {"about": "Each is log₁₀ of a rate in s⁻¹, as ν exp(−E/kT) with that functional's energy. ν is 9 THz, the frequency in a sine-shaped well of the limiting hop's r²SCAN height, length and mass. That leaves out the entropy and the number of equivalent hops, which can add two or more decades, and an error of 0.1 eV is 0.75 decades at 400 °C.", "one interstitial's passages over the highest saddle": {"100 °C": {"r²SCAN": -20.7, "PBEsol": -18.8, "RPBE": -18.1, "optB86b-vdW": -17.8}, "400 °C": {"r²SCAN": -5.7, "PBEsol": -4.7, "RPBE": -4.3, "optB86b-vdW": -4.1}, "800 °C": {"r²SCAN": 1.3, "PBEsol": 1.9, "RPBE": 2.2, "optB86b-vdW": 2.3}}}, "the lowest form, in r²SCAN": {"form": "The guest lies off the sites, 1.99 Å from the nearest.", "guest's nearest atoms' distances, Å": {"C": [1.89, 1.89, 1.89, 1.92], "Hf": [2.37, 2.38, 2.38, 2.38]}, "guest's Bader charge, e": 2.43, "guest's Bader volume, Å³": 4.3, "guest's moment, μB": 0.0, "relaxation volume, Å³": 17.2, "atoms around the guest (x y z from it, Å)": "C -1.11 1.09 1.09; C 1.09 1.09 -1.11; C 1.09 -1.11 1.09; C -1.11 -1.11 -1.11; Hf 1.37 1.37 1.37; Hf -1.39 1.35 -1.39; Hf 1.35 -1.39 -1.39; Hf -1.39 -1.39 1.35"}, "the highest saddle, in r²SCAN": {"on a hop in which": "the guest moves 2.32 Å", "guest's nearest atoms' distances, Å": {"C": [1.76, 1.76], "Hf": [2.22, 2.23]}, "guest's Bader charge, e": 1.69, "guest's Bader volume, Å³": 7.2, "guest's moment, μB": 0.0, "relaxation volume, Å³": 19.4, "atoms around the guest (x y z from it, Å)": "C -1.23 0.00 1.26; C 1.26 0.00 -1.23; Hf -1.57 -0.01 -1.57; Hf 1.58 0.01 1.58; C -1.18 2.26 -1.18; C -1.18 -2.27 -1.18; C 1.21 -2.27 1.20; C 1.20 2.27 1.20; Hf -1.16 2.32 1.18; Hf -1.16 -2.32 1.18; Hf 1.18 2.32 -1.16; Hf 1.18 -2.32 -1.16"}, "path": {"about": "Energies here are r²SCAN's with the quicker settings, over form A, which is the lowest with the final ones. These hops can be repeated without end, and each round advances the guest by 2.32 Å along [0 1 0] on average.", "forms": {"A": {"energy, eV": 0.0, "form": "The guest lies off the sites, 1.99 Å from the nearest."}}, "hops": [{"from": "A", "to": "A", "in which": "the guest moves 2.32 Å", "top, eV": 2.52}]}, "run_times": ["r²SCAN relaxation of the perfect supercell, in our DFT code (128 atoms): 133 s on 16 vCPUs (AMD EPYC).", "r²SCAN single points at the full cutoff, on the fine mesh with a search for lower electronic states, and on the coarse mesh, in our DFT code, 3 runs (128 to 129 atoms): 588 to 835 s each on 32 vCPUs (AMD EPYC, Intel Xeon).", "single points in PBEsol, RPBE, optB86b-vdW, in our DFT code, 2 runs (128 to 129 atoms): 339 to 711 s each on 8 vCPUs (AMD EPYC, Intel Xeon).", "relaxations of a reference crystal or molecule in each functional, in our DFT code, 8 runs (2 to 8 atoms): 4 to 20 s each on 8 vCPUs (AMD EPYC).", "a search for forms and paths with the learned potential PET-OMat-S 1.0, which only proposes structures, 2 runs (129 atoms): 395 to 1,302 s each on 8 vCPUs (AMD EPYC, Intel Xeon).", "a stretch of the search for the lowest path, which is many r²SCAN relaxations and elastic bands, in our DFT code (129 atoms): 2,540 s on 16 vCPUs (AMD EPYC).", "single points in HSE06, in our DFT code (129 atoms): 71 s on one H100."]}